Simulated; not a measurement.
{"formula": "Rb2AuAsS4", "space_group": "P2_1/m", "property": "Bader charges", "method": {"name": "r²SCAN+rVV10, with Bader's analysis of the density", "program": "our DFT code", "known_error": "In our tests on over 100 crystals, our DFT code's and VASP's mean charges of an element differed by 0.01 e in the median, and by about 0.3 e at most, in perchlorates, where our DFT code's match a calculation with all the electrons."}, "notes": ["Sites are numbered by element in the order of the structure's list, and are given only where an element's atoms differ by 0.05 e or more.", "A Bader charge is not an oxidation state: in a salt it's usually smaller, and in an alloy it also counts how the atoms share the space.", "Our own script averages the atoms' charges, and gives any maximum of the density on a bond between two like atoms of a non-metal or metalloid to those atoms.", "The values leave out spin–orbit coupling.", "The remaining notes are on the crystal's structure and ground state.", "The gap in r²SCAN+rVV10 is typically 20 to 30% too narrow, by our tests."], "structure": {"cell": {"a": 6.648, "b": 6.938, "c": 9.746, "beta": 92.07}, "sites": [["Rb", "2e", 0.2024, 0.25, 0.5336], ["Rb", "2e", 0.5606, 0.25, 0.1675], ["Au", "2a", 0, 0, 0], ["As", "2e", 0.7295, 0.25, 0.7255], ["S", "2e", 0.4544, 0.25, 0.8321], ["S", "2e", 0.6978, 0.25, 0.5059], ["S", "4f", 0.0921, 0.0135, 0.2291]], "relaxed_in": "r²SCAN+rVV10", "starting_structure": "a guess, made by putting other elements into another crystal's structure, and relaxing or resizing it with learned potentials"}, "values": {"mean_charges_e": {"Rb": 0.83, "Au": 0.08, "As": 1.18, "S": -0.73}, "charges_of_unlike_sites_e": {"S1": -0.81, "S2": -0.87, "S3": -0.62}, "mean_basin_volumes_Å3": {"Rb": 27.6, "Au": 29.8, "As": 14.2, "S": 31.3}}, "ground_state": {"method": "r²SCAN+rVV10", "program": "our DFT code", "energy_above_hull_meV_per_atom": 0, "magnetic_order": "none"}, "run_times": {"this_property": ["Our DFT code, r²SCAN+rVV10 single point with Bader charges (16 atoms, 96 k-points): 21 s on 16 vCPUs (Intel Xeon)."]}}